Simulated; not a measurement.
{"formula": "CeCm4N5", "space_group": "R-3m", "property": "plasma frequency and Fermi velocity", "method": {"name": "r²SCAN", "program": "The DFT code and BoltzTraP2 26.3.1", "known_error": "In our tests on 28 metals, its plasma frequencies missed the measured ones by 13% in the median and were mostly too high, most of all in the magnets Fe and FeSn, at 1.7 and 2.6 times the measured."}, "notes": ["BoltzTraP2 interpolated the bands from 420 irreducible k-points. The sums over the Fermi surface are at 300 K, without spin–orbit coupling. The plasma frequency is Drude's, unscreened. All electrons are taken to have one mean free path λ, which isn't calculated. Correlations that make electrons heavier are left out.", "In reality an actinide's 5f bands are much changed by spin–orbit coupling and by correlation, which are left out, so these figures are only a rough guide wherever those bands reach the Fermi level.", "These are the figures of the magnetic order that is given, and can change much with that order.", "Where Ce's 4f states lie at the Fermi level, their correlation can make the real velocity and plasma frequency far lower.", "The remaining notes are on the crystal's structure and ground state.", "Nearly all the compounds of Cm from which the hull is built are copies of like elements' compounds, so a missing competing phase is likelier than usual.", "r²SCAN leaves the 4f electron of trivalent Ce at the Fermi level, which can make an insulator a metal. A partly filled 4f shell has several states in r²SCAN, and a calculation can end in one that is up to 0.1 eV per atom above the lowest.", "r²SCAN can give a metal moments that are too large, or that the real one lacks, and can choose the wrong order."], "caution": "The crystal's structure or ground state is in some doubt; see the notes after the results.", "structure": {"cell": {"a": 3.565, "c": 43.686}, "sites": [["Ce", "3a", 0, 0, 0], ["Cm", "6c", 0, 0, 0.1998], ["Cm", "6c", 0, 0, 0.4008], ["N", "3b", 0, 0, 0.5], ["N", "6c", 0, 0, 0.0998], ["N", "6c", 0, 0, 0.3006]], "relaxed_in": "r²SCAN", "starting_structure": "a guess, made by putting other elements into another crystal's structure, with its cell estimated from like compounds, by learned potentials and a fit to DFT's volumes"}, "values": {"plasma_frequency_eV": 1.99, "rms_fermi_velocity_1e5_m_per_s": 3.63, "resistivity_times_mean_free_path_1e-16_ohm_m2": 55.8, "lowest_plasma_frequency_eV": 1.09, "highest_plasma_frequency_eV": 2.31, "resistivity_times_mean_free_path_along_best_axis_1e-16_ohm_m2": 41.0, "resistivity_times_mean_free_path_along_worst_axis_1e-16_ohm_m2": 203, "spin_polarisation_of_current_percent": 59}, "ground_state": {"method": "r²SCAN", "program": "dft", "energy_above_hull_meV_per_atom": 0, "magnetic_order": "ferromagnetic", "kind_of_order_is_decided_in_this_method": false}, "notes_on_the_results": {"notes": ["The plasma frequency is 2.31 eV in the ab plane and 1.09 along c, with a root mean square of 1.99.", "The resistivity times λ is 41.0 × 10⁻¹⁶ Ω m² in the ab plane and 203 along c, with a harmonic mean of 55.8.", "The mean plasma frequency is 1.77 eV for the majority spin and 0.90 eV for the minority spin, which add in squares. In these sums the two spins have 0.05 and 0.14 states per eV and atom, with root-mean-square velocities of 6.35 and 1.92 × 10⁵ m/s. With one relaxation time, the current's spin polarisation is 59%, in favour of the majority spin.", "The remaining notes are on the crystal's structure and ground state.", "The magnetic order is undecided, since the lowest states are too close to rank with confidence."]}, "run_times": {"this_property": ["r²SCAN single point with band energies, 5 runs (10 atoms, 1,600 k-points, spin-polarised): from 95 s (bands at 66 k-points) to 2.6 min (bands at 320 k-points) on 16 vCPUs (Intel Xeon), summing to 9.9 min.", "BoltzTraP2, band interpolation and Boltzmann transport, 3 runs (10 atoms, 8 bands): from 4 s (66 irreducible k-points) to 5 s (420 irreducible k-points) on 4 vCPUs (Intel Xeon), summing to 13 s.", "Together these used 2.6 vCPU-hours."]}}